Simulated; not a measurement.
{"series": "Selective deposition: each precursor on a layer of Si(nPr)(OMe)₃ [trimethoxy(propyl)silane] on amorphous SiO₂ with 4.1 OH per nm²", "what_changes": "the precursor", "about": "These values are gathered from the members' own records, and the series may have further members that aren't given here. A pair of members is compared in the methods that have both. The methods disagree on it if two put it in opposite orders, each by more than any stated margin, and it's otherwise too close to tell if one is within that margin. Signs are counted likewise. A percentage is null where the mean size is within the margin. Agreement between methods doesn't show that they're right.", "quantities": [{"quantity": "the whole precursor's adsorption energy on the full layer, in eV", "methods_and_checks": ["Plane-wave PAW DFT on slabs in the DFT code. Learned potentials proposed the structures, r²SCAN+rVV10 converged them, and any other method is a single point on those. Energies have no zero-point terms. Each member has the fastest of its searched reactions, by transition-state theory at 250 °C and 10 Pa, so the sort can change along the series. A product can fall back until its by-product leaves, or until a further step uses it up, which is assumed to take a second. An H atom that splits off an arriving molecule on a metal is assumed not to return. The layer is one packing in a small periodic cell, on an ideal slab, and a missing molecule repeats in every cell. A real layer has a range of gaps, and boundaries and dirt, and can spread aside to make room. A co-reactant can also change it, as by hydrolysing a silane's remaining ligands. So these numbers don't say whether a real film grows. No barrier in a layer has been checked against a measurement. Forty cases on layers were searched again, from another seed and with twice the effort. In r²SCAN+rVV10, 76 bound states moved by 0.06 eV on average (5% of the binding), and three were lower by 0.2 to 0.9 eV. 126 reactions' tops moved by 0.15 eV (13% of their mean distance from the gas's level): 12 were lower by 0.2 to 1.3 eV, and 14 higher by 0.2 to 1.0. So the fastest rate at 250 °C moved over a hundredfold on 17 of 75 faces. Both searches share their potentials and their rules for sites, and can miss the same path. These are calculated steps on ideal slabs, and no forecast of whether or where a film grows, even where the methods agree. A rule that we built on such steps called 22 of 50 published cases of selective deposition rightly (44%), where always saying “no selectivity” gets 25."], "members": [{"member": "Hf(MeCp)₂Me(OMe) [methoxo(methyl)bis(methylcyclopentadienyl)hafnium]", "r²SCAN+rVV10": -0.69, "rev-vdW-DF2": -0.66, "optB88-vdW": -1.0, "HSE06-D3(BJ)": -0.75, "ωB97M-V": -0.82}, {"member": "Hf(NEtMe)₄ [tetrakis(ethylmethylamido)hafnium]", "r²SCAN+rVV10": -0.73, "rev-vdW-DF2": -0.68, "optB88-vdW": -1.06, "HSE06-D3(BJ)": -0.77, "ωB97M-V": -0.85}, {"member": "HfCl₄ [hafnium tetrachloride]", "r²SCAN+rVV10": -0.94, "rev-vdW-DF2": -0.78, "optB88-vdW": -1.01, "HSE06-D3(BJ)": -0.94, "ωB97M-V": -1.05}, {"member": "HfCp(NMe₂)₃ [(cyclopentadienyl)tris(dimethylamido)hafnium]", "r²SCAN+rVV10": -0.69, "rev-vdW-DF2": -0.64, "optB88-vdW": -0.96, "HSE06-D3(BJ)": -0.72, "ωB97M-V": -0.8}, {"member": "HfCp₂Me₂ [bis(cyclopentadienyl)dimethylhafnium]", "r²SCAN+rVV10": -0.59, "rev-vdW-DF2": -0.56, "optB88-vdW": -0.83, "HSE06-D3(BJ)": -0.64, "ωB97M-V": -0.7}, {"member": "HfI₄ [hafnium tetraiodide]", "r²SCAN+rVV10": -0.51, "rev-vdW-DF2": -0.45, "optB88-vdW": -0.67, "HSE06-D3(BJ)": -0.68, "ωB97M-V": -0.61}, {"member": "Mo(CO)₆ [hexacarbonylmolybdenum]", "r²SCAN+rVV10": -0.47, "rev-vdW-DF2": -0.45, "optB88-vdW": -0.65, "HSE06-D3(BJ)": -0.52, "ωB97M-V": -0.48}, {"member": "Mo(NtBu)₂(NMe₂)₂ [bis(tert-butylimido)bis(dimethylamido)molybdenum]", "r²SCAN+rVV10": -0.82, "rev-vdW-DF2": -0.69, "optB88-vdW": -1.12, "HSE06-D3(BJ)": -0.81, "ωB97M-V": -0.96}, {"member": "MoCl₅ [molybdenum pentachloride]", "r²SCAN+rVV10": -0.54, "rev-vdW-DF2": -0.48, "optB88-vdW": -0.68, "HSE06-D3(BJ)": -0.62}, {"member": "MoF₆ [molybdenum hexafluoride]", "r²SCAN+rVV10": -0.32, "rev-vdW-DF2": -0.2, "optB88-vdW": -0.38, "HSE06-D3(BJ)": -0.28}, {"member": "MoOCl₄ [tetrachlorooxomolybdenum]", "rev-vdW-DF2": -0.48, "optB88-vdW": -0.67, "HSE06-D3(BJ)": -0.62}, {"member": "MoO₂Cl₂ [dichlorodioxomolybdenum]", "r²SCAN+rVV10": -0.43, "rev-vdW-DF2": -0.34, "optB88-vdW": -0.51, "HSE06-D3(BJ)": -0.48, "ωB97M-V": -0.46}, {"member": "Ru(EtCp)(dmpd) [(2,4-dimethylpentadienyl)(ethylcyclopentadienyl)ruthenium]", "r²SCAN+rVV10": -0.64, "rev-vdW-DF2": -0.6, "optB88-vdW": -0.88, "HSE06-D3(BJ)": -0.68, "ωB97M-V": -0.75}, {"member": "Ru(EtCp)₂ [bis(ethylcyclopentadienyl)ruthenium]", "r²SCAN+rVV10": -0.66, "rev-vdW-DF2": -0.59, "optB88-vdW": -0.86, "HSE06-D3(BJ)": -0.66, "ωB97M-V": -0.73}, {"member": "Ru(PhEt)(Et-chd) [(1-ethyl-1,4-cyclohexadiene)(ethylbenzene)ruthenium]", "r²SCAN+rVV10": -0.72, "rev-vdW-DF2": -0.64, "optB88-vdW": -0.95, "HSE06-D3(BJ)": -0.71}, {"member": "Ru(chd)(CO)₃ [tricarbonyl(1,3-cyclohexadiene)ruthenium]", "r²SCAN+rVV10": -0.6, "optB88-vdW": -0.78, "HSE06-D3(BJ)": -0.6, "ωB97M-V": -0.66}, {"member": "Ru(dmbd)(CO)₃ [tricarbonyl(2,3-dimethylbutadiene)ruthenium]", "r²SCAN+rVV10": -0.6, "rev-vdW-DF2": -0.55, "optB88-vdW": -0.78, "HSE06-D3(BJ)": -0.61, "ωB97M-V": -0.67}, {"member": "Ru(tmm)(CO)₃ [tricarbonyl(trimethylenemethane)ruthenium]", "r²SCAN+rVV10": -0.45, "rev-vdW-DF2": -0.4, "optB88-vdW": -0.62, "HSE06-D3(BJ)": -0.46, "ωB97M-V": -0.5}, {"member": "RuCp₂ [bis(cyclopentadienyl)ruthenium]", "r²SCAN+rVV10": -0.51, "rev-vdW-DF2": -0.48, "optB88-vdW": -0.7, "HSE06-D3(BJ)": -0.55, "ωB97M-V": -0.57}, {"member": "RuO₄ [ruthenium tetroxide]", "r²SCAN+rVV10": -0.38, "rev-vdW-DF2": -0.3, "optB88-vdW": -0.44, "HSE06-D3(BJ)": -0.38}]}, {"quantity": "the energy of the fastest reaction's top on the full layer, from the reactants, in eV", "methods_and_checks": ["Plane-wave PAW DFT on slabs in the DFT code. Learned potentials proposed the structures, r²SCAN+rVV10 converged them, and any other method is a single point on those. Energies have no zero-point terms. Each member has the fastest of its searched reactions, by transition-state theory at 250 °C and 10 Pa, so the sort can change along the series. A product can fall back until its by-product leaves, or until a further step uses it up, which is assumed to take a second. An H atom that splits off an arriving molecule on a metal is assumed not to return. The layer is one packing in a small periodic cell, on an ideal slab, and a missing molecule repeats in every cell. A real layer has a range of gaps, and boundaries and dirt, and can spread aside to make room. A co-reactant can also change it, as by hydrolysing a silane's remaining ligands. So these numbers don't say whether a real film grows. No barrier in a layer has been checked against a measurement. Forty cases on layers were searched again, from another seed and with twice the effort. In r²SCAN+rVV10, 76 bound states moved by 0.06 eV on average (5% of the binding), and three were lower by 0.2 to 0.9 eV. 126 reactions' tops moved by 0.15 eV (13% of their mean distance from the gas's level): 12 were lower by 0.2 to 1.3 eV, and 14 higher by 0.2 to 1.0. So the fastest rate at 250 °C moved over a hundredfold on 17 of 75 faces. Both searches share their potentials and their rules for sites, and can miss the same path. These are calculated steps on ideal slabs, and no forecast of whether or where a film grows, even where the methods agree. A rule that we built on such steps called 22 of 50 published cases of selective deposition rightly (44%), where always saying “no selectivity” gets 25."], "members": [{"member": "Hf(MeCp)₂Me(OMe) [methoxo(methyl)bis(methylcyclopentadienyl)hafnium]", "note": "O–[C₅H₁₃O₂Si]* + Hf(MeCp)₂Me(OMe) → O–Hf(MeCp)₂(OMe)* + [C₅H₁₃O₂Si]Me, where the inhibitor's group is in square brackets. Its top is a constrained structure, and no saddle.", "r²SCAN+rVV10": 3.06, "rev-vdW-DF2": 3.35, "optB88-vdW": 2.92, "HSE06-D3(BJ)": 3.36, "ωB97M-V": 2.9}, {"member": "HfCl₄ [hafnium tetrachloride]", "note": "O–H* + HfCl₄ → O–HfCl₃* + HCl.", "r²SCAN+rVV10": 0.02, "rev-vdW-DF2": 0.4, "optB88-vdW": 0.13, "HSE06-D3(BJ)": 0.09, "ωB97M-V": -0.2}, {"member": "HfCp(NMe₂)₃ [(cyclopentadienyl)tris(dimethylamido)hafnium]", "note": "O–H* + HfCp(NMe₂)₃ → O–Hf(C₅H₅)(NMe₂)₂* + HNMe₂. It rises to its products."}, {"member": "HfCp₂Me₂ [bis(cyclopentadienyl)dimethylhafnium]", "note": "O–[C₅H₁₃O₂Si]* + HfCp₂Me₂ → O–Hf(C₅H₅)₂Me* + [C₅H₁₃O₂Si]Me, where the inhibitor's group is in square brackets. Its top is a constrained structure, and no saddle.", "r²SCAN+rVV10": 2.6, "rev-vdW-DF2": 2.79, "optB88-vdW": 2.46, "HSE06-D3(BJ)": 2.81, "ωB97M-V": 2.35}, {"member": "HfI₄ [hafnium tetraiodide]", "note": "O–H* + HfI₄ → O–HfI₃* + HI.", "r²SCAN+rVV10": 1.33, "rev-vdW-DF2": 1.63, "optB88-vdW": 1.31, "HSE06-D3(BJ)": 1.09, "ωB97M-V": 0.79}, {"member": "Mo(CO)₆ [hexacarbonylmolybdenum]", "note": "[C₅H₁₃O₂Si]* + Mo(CO)₆ → [C₅H₁₃O₂Si]Mo(CO)₅* + CO, where the inhibitor's group is in square brackets.", "r²SCAN+rVV10": 1.09, "rev-vdW-DF2": 1.27, "optB88-vdW": 0.95, "HSE06-D3(BJ)": 1.17, "ωB97M-V": 0.95}, {"member": "Mo(NtBu)₂(NMe₂)₂ [bis(tert-butylimido)bis(dimethylamido)molybdenum]", "note": "O–[C₅H₁₃O₂Si]* + Mo(NtBu)₂(NMe₂)₂ → O–Mo(NtBu)₂(NMe₂)* + [C₅H₁₃O₂Si]NMe₂, where the inhibitor's group is in square brackets. Its top is a constrained structure, and no saddle.", "r²SCAN+rVV10": 3.91, "rev-vdW-DF2": 4.33, "optB88-vdW": 3.79, "HSE06-D3(BJ)": 4.3, "ωB97M-V": 3.55}, {"member": "MoCl₅ [molybdenum pentachloride]", "note": "O–[C₅H₁₃O₂Si]* + MoCl₅ → O–MoCl₄* + [C₅H₁₃O₂Si]Cl, where the inhibitor's group is in square brackets. Somewhere on its path other bonds changed too, or an inhibitor was pushed up.", "r²SCAN+rVV10": 1.76, "rev-vdW-DF2": 1.9, "optB88-vdW": 1.65, "HSE06-D3(BJ)": 1.91}, {"member": "MoF₆ [molybdenum hexafluoride]", "note": "O–[C₅H₁₃O₂Si]* + MoF₆ → O–MoF₅* + [C₅H₁₃O₂Si]F, where the inhibitor's group is in square brackets.", "r²SCAN+rVV10": 0.95, "rev-vdW-DF2": 1.25, "optB88-vdW": 0.99, "HSE06-D3(BJ)": 1.35}, {"member": "MoOCl₄ [tetrachlorooxomolybdenum]", "note": "O–[C₅H₁₃O₂Si]* + MoOCl₄ → O–MoOCl₃* + [C₅H₁₃O₂Si]Cl, where the inhibitor's group is in square brackets.", "r²SCAN+rVV10": 1.44, "rev-vdW-DF2": 1.57, "optB88-vdW": 1.29, "HSE06-D3(BJ)": 1.47}, {"member": "MoO₂Cl₂ [dichlorodioxomolybdenum]", "note": "O–H* + MoO₂Cl₂ → O–MoO₂Cl* + HCl.", "r²SCAN+rVV10": 0.9, "rev-vdW-DF2": 1.21, "optB88-vdW": 0.95, "HSE06-D3(BJ)": 1.02, "ωB97M-V": 0.79}, {"member": "Ru(EtCp)(dmpd) [(2,4-dimethylpentadienyl)(ethylcyclopentadienyl)ruthenium]", "note": "O–H* + Ru(EtCp)(dmpd) → O–Ru(EtCp)* + Hdmpd. Its top is a constrained structure, and no saddle.", "r²SCAN+rVV10": 3.44, "rev-vdW-DF2": 3.72, "optB88-vdW": 3.16, "HSE06-D3(BJ)": 3.75, "ωB97M-V": 3.13}, {"member": "Ru(EtCp)₂ [bis(ethylcyclopentadienyl)ruthenium]", "note": "O–[C₅H₁₃O₂Si]* + Ru(EtCp)₂ → O–Ru(EtCp)* + [C₅H₁₃O₂Si]EtCp, where the inhibitor's group is in square brackets. Its top is a constrained structure, and no saddle.", "r²SCAN+rVV10": 5.04, "rev-vdW-DF2": 5.08, "optB88-vdW": 4.67, "HSE06-D3(BJ)": 5.39, "ωB97M-V": 4.97}, {"member": "Ru(PhEt)(Et-chd) [(1-ethyl-1,4-cyclohexadiene)(ethylbenzene)ruthenium]", "note": "[C₅H₁₃O₂Si]* + Ru(PhEt)(Et-chd) → [C₅H₁₃O₂Si]Ru(PhEt)* + Et-chd, where the inhibitor's group is in square brackets. Its top is a constrained structure, and no saddle. The path was still rising at its top, so the true one may be higher, unless that rise was only the springs' strain.", "r²SCAN+rVV10": 2.3, "rev-vdW-DF2": 2.42, "optB88-vdW": 1.94, "HSE06-D3(BJ)": 2.33}, {"member": "Ru(chd)(CO)₃ [tricarbonyl(1,3-cyclohexadiene)ruthenium]", "note": "[C₅H₁₃O₂Si]* + Ru(chd)(CO)₃ → [C₅H₁₃O₂Si]Ru(chd)(CO)₂* + CO, where the inhibitor's group is in square brackets.", "r²SCAN+rVV10": 1.41, "rev-vdW-DF2": 1.51, "optB88-vdW": 1.16, "HSE06-D3(BJ)": 1.45, "ωB97M-V": 1.14}, {"member": "Ru(dmbd)(CO)₃ [tricarbonyl(2,3-dimethylbutadiene)ruthenium]", "note": "[C₅H₁₃O₂Si]* + Ru(dmbd)(CO)₃ → [C₅H₁₃O₂Si]Ru(dmbd)(CO)₂* + CO, where the inhibitor's group is in square brackets.", "r²SCAN+rVV10": 1.38, "rev-vdW-DF2": 1.49, "optB88-vdW": 1.11, "HSE06-D3(BJ)": 1.46, "ωB97M-V": 1.15}, {"member": "Ru(tmm)(CO)₃ [tricarbonyl(trimethylenemethane)ruthenium]", "note": "[C₅H₁₃O₂Si]* + Ru(tmm)(CO)₃ → [C₅H₁₃O₂Si]Ru(tmm)(CO)₂* + CO, where the inhibitor's group is in square brackets.", "r²SCAN+rVV10": 1.28, "rev-vdW-DF2": 1.37, "optB88-vdW": 1.03, "HSE06-D3(BJ)": 1.36, "ωB97M-V": 1.05}, {"member": "RuCp₂ [bis(cyclopentadienyl)ruthenium]", "note": "O–[C₅H₁₃O₂Si]* + RuCp₂ → O–Ru(C₅H₅)* + [C₅H₁₃O₂Si]C₅H₅, where the inhibitor's group is in square brackets. Its top is a constrained structure, and no saddle.", "r²SCAN+rVV10": 4.79, "rev-vdW-DF2": 4.82, "optB88-vdW": 4.52, "HSE06-D3(BJ)": 5.06, "ωB97M-V": 4.75}, {"member": "RuO₄ [ruthenium tetroxide]", "note": "[C₅H₁₂O₂Si]H* + RuO₄ → [C₅H₁₂O₂Si]ORuO₂(OH)*, where the inhibitor's group is in square brackets.", "r²SCAN+rVV10": 0.47, "rev-vdW-DF2": 0.55, "optB88-vdW": 0.43, "HSE06-D3(BJ)": 0.41}]}, {"quantity": "the whole precursor's adsorption energy on the layer with one molecule missing, in eV", "methods_and_checks": ["Plane-wave PAW DFT on slabs in the DFT code. Learned potentials proposed the structures, r²SCAN+rVV10 converged them, and any other method is a single point on those. Energies have no zero-point terms. Each member has the fastest of its searched reactions, by transition-state theory at 250 °C and 10 Pa, so the sort can change along the series. A product can fall back until its by-product leaves, or until a further step uses it up, which is assumed to take a second. An H atom that splits off an arriving molecule on a metal is assumed not to return. The layer is one packing in a small periodic cell, on an ideal slab, and a missing molecule repeats in every cell. A real layer has a range of gaps, and boundaries and dirt, and can spread aside to make room. A co-reactant can also change it, as by hydrolysing a silane's remaining ligands. So these numbers don't say whether a real film grows. No barrier in a layer has been checked against a measurement. Forty cases on layers were searched again, from another seed and with twice the effort. In r²SCAN+rVV10, 76 bound states moved by 0.06 eV on average (5% of the binding), and three were lower by 0.2 to 0.9 eV. 126 reactions' tops moved by 0.15 eV (13% of their mean distance from the gas's level): 12 were lower by 0.2 to 1.3 eV, and 14 higher by 0.2 to 1.0. So the fastest rate at 250 °C moved over a hundredfold on 17 of 75 faces. Both searches share their potentials and their rules for sites, and can miss the same path. These are calculated steps on ideal slabs, and no forecast of whether or where a film grows, even where the methods agree. A rule that we built on such steps called 22 of 50 published cases of selective deposition rightly (44%), where always saying “no selectivity” gets 25."], "members": [{"member": "Hf(MeCp)₂Me(OMe) [methoxo(methyl)bis(methylcyclopentadienyl)hafnium]", "r²SCAN+rVV10": -0.88, "rev-vdW-DF2": -0.77, "optB88-vdW": -1.2, "HSE06-D3(BJ)": -0.9, "ωB97M-V": -1.03}, {"member": "Hf(NEtMe)₄ [tetrakis(ethylmethylamido)hafnium]", "r²SCAN+rVV10": -1.2, "rev-vdW-DF2": -1.01, "optB88-vdW": -1.64, "HSE06-D3(BJ)": -1.16, "ωB97M-V": -1.35}, {"member": "HfCl₄ [hafnium tetrachloride]", "r²SCAN+rVV10": -1.26, "rev-vdW-DF2": -1.04, "optB88-vdW": -1.33, "HSE06-D3(BJ)": -1.35, "ωB97M-V": -1.37}, {"member": "HfCp(NMe₂)₃ [(cyclopentadienyl)tris(dimethylamido)hafnium]", "r²SCAN+rVV10": -0.93, "rev-vdW-DF2": -0.85, "optB88-vdW": -1.28, "HSE06-D3(BJ)": -0.96, "ωB97M-V": -1.05}, {"member": "HfCp₂Me₂ [bis(cyclopentadienyl)dimethylhafnium]", "r²SCAN+rVV10": -0.77, "rev-vdW-DF2": -0.72, "optB88-vdW": -1.07, "HSE06-D3(BJ)": -0.84, "ωB97M-V": -0.89}, {"member": "HfI₄ [hafnium tetraiodide]", "r²SCAN+rVV10": -1.39, "rev-vdW-DF2": -1.1, "optB88-vdW": -1.41, "HSE06-D3(BJ)": -1.55, "ωB97M-V": -1.67}, {"member": "Mo(CO)₆ [hexacarbonylmolybdenum]", "r²SCAN+rVV10": -0.74, "rev-vdW-DF2": -0.56, "optB88-vdW": -0.93, "HSE06-D3(BJ)": -0.75, "ωB97M-V": -0.76}, {"member": "Mo(NtBu)₂(NMe₂)₂ [bis(tert-butylimido)bis(dimethylamido)molybdenum]", "r²SCAN+rVV10": -0.98, "rev-vdW-DF2": -0.85, "optB88-vdW": -1.36, "HSE06-D3(BJ)": -1.0, "ωB97M-V": -1.09}, {"member": "MoCl₅ [molybdenum pentachloride]", "r²SCAN+rVV10": -1.16, "rev-vdW-DF2": -0.99, "optB88-vdW": -1.34, "HSE06-D3(BJ)": -1.22}, {"member": "MoF₆ [molybdenum hexafluoride]", "r²SCAN+rVV10": -0.57, "rev-vdW-DF2": -0.44, "optB88-vdW": -0.69}, {"member": "MoOCl₄ [tetrachlorooxomolybdenum]", "r²SCAN+rVV10": -1.05, "rev-vdW-DF2": -0.87, "optB88-vdW": -1.23, "HSE06-D3(BJ)": -1.09}, {"member": "MoO₂Cl₂ [dichlorodioxomolybdenum]", "r²SCAN+rVV10": -0.84, "rev-vdW-DF2": -0.66, "optB88-vdW": -0.93, "HSE06-D3(BJ)": -0.88, "ωB97M-V": -0.86}, {"member": "Ru(EtCp)(dmpd) [(2,4-dimethylpentadienyl)(ethylcyclopentadienyl)ruthenium]", "r²SCAN+rVV10": -0.92, "rev-vdW-DF2": -0.82, "optB88-vdW": -1.24, "HSE06-D3(BJ)": -0.93, "ωB97M-V": -1.06}, {"member": "Ru(EtCp)₂ [bis(ethylcyclopentadienyl)ruthenium]", "r²SCAN+rVV10": -0.84, "rev-vdW-DF2": -0.75, "optB88-vdW": -1.11, "HSE06-D3(BJ)": -0.84, "ωB97M-V": -0.93}, {"member": "Ru(PhEt)(Et-chd) [(1-ethyl-1,4-cyclohexadiene)(ethylbenzene)ruthenium]", "r²SCAN+rVV10": -1.03, "rev-vdW-DF2": -0.9, "optB88-vdW": -1.34, "HSE06-D3(BJ)": -1.02}, {"member": "Ru(chd)(CO)₃ [tricarbonyl(1,3-cyclohexadiene)ruthenium]", "r²SCAN+rVV10": -0.71, "rev-vdW-DF2": -0.66, "optB88-vdW": -0.98, "HSE06-D3(BJ)": -0.76, "ωB97M-V": -0.77}, {"member": "Ru(dmbd)(CO)₃ [tricarbonyl(2,3-dimethylbutadiene)ruthenium]", "r²SCAN+rVV10": -0.9, "rev-vdW-DF2": -0.86, "optB88-vdW": -1.18, "HSE06-D3(BJ)": -0.93, "ωB97M-V": -0.93}, {"member": "Ru(tmm)(CO)₃ [tricarbonyl(trimethylenemethane)ruthenium]", "r²SCAN+rVV10": -0.84, "rev-vdW-DF2": -0.77, "optB88-vdW": -1.09, "HSE06-D3(BJ)": -0.84, "ωB97M-V": -0.88}, {"member": "RuCp₂ [bis(cyclopentadienyl)ruthenium]", "r²SCAN+rVV10": -0.73, "rev-vdW-DF2": -0.66, "optB88-vdW": -0.96, "HSE06-D3(BJ)": -0.75, "ωB97M-V": -0.81}, {"member": "RuO₄ [ruthenium tetroxide]", "r²SCAN+rVV10": -0.69, "rev-vdW-DF2": -0.55, "optB88-vdW": -0.77, "HSE06-D3(BJ)": -0.69}]}, {"quantity": "the energy of the fastest reaction's top on the layer with one molecule missing, from the reactants, in eV", "methods_and_checks": ["Plane-wave PAW DFT on slabs in the DFT code. Learned potentials proposed the structures, r²SCAN+rVV10 converged them, and any other method is a single point on those. Energies have no zero-point terms. Each member has the fastest of its searched reactions, by transition-state theory at 250 °C and 10 Pa, so the sort can change along the series. A product can fall back until its by-product leaves, or until a further step uses it up, which is assumed to take a second. An H atom that splits off an arriving molecule on a metal is assumed not to return. The layer is one packing in a small periodic cell, on an ideal slab, and a missing molecule repeats in every cell. A real layer has a range of gaps, and boundaries and dirt, and can spread aside to make room. A co-reactant can also change it, as by hydrolysing a silane's remaining ligands. So these numbers don't say whether a real film grows. No barrier in a layer has been checked against a measurement. Forty cases on layers were searched again, from another seed and with twice the effort. In r²SCAN+rVV10, 76 bound states moved by 0.06 eV on average (5% of the binding), and three were lower by 0.2 to 0.9 eV. 126 reactions' tops moved by 0.15 eV (13% of their mean distance from the gas's level): 12 were lower by 0.2 to 1.3 eV, and 14 higher by 0.2 to 1.0. So the fastest rate at 250 °C moved over a hundredfold on 17 of 75 faces. Both searches share their potentials and their rules for sites, and can miss the same path. These are calculated steps on ideal slabs, and no forecast of whether or where a film grows, even where the methods agree. A rule that we built on such steps called 22 of 50 published cases of selective deposition rightly (44%), where always saying “no selectivity” gets 25."], "members": [{"member": "Hf(MeCp)₂Me(OMe) [methoxo(methyl)bis(methylcyclopentadienyl)hafnium]", "note": "O–H* + Hf(MeCp)₂Me(OMe) → O–Hf(MeCp)₂Me* + MeOH.", "r²SCAN+rVV10": -0.04, "rev-vdW-DF2": 0.2, "optB88-vdW": -0.31, "HSE06-D3(BJ)": 0.08, "ωB97M-V": -0.23}, {"member": "Hf(NEtMe)₄ [tetrakis(ethylmethylamido)hafnium]", "note": "O–H* + Hf(NEtMe)₄ → O–Hf(NEtMe)₃* + HNEtMe. Its top is a constrained structure, and no saddle.", "r²SCAN+rVV10": -1.0, "rev-vdW-DF2": -0.8, "optB88-vdW": -1.47, "HSE06-D3(BJ)": -0.93, "ωB97M-V": -1.15}, {"member": "HfCl₄ [hafnium tetrachloride]", "note": "O–H* + HfCl₄ → O–HfCl₃* + HCl.", "r²SCAN+rVV10": -0.81, "rev-vdW-DF2": -0.63, "optB88-vdW": -0.9, "HSE06-D3(BJ)": -0.92, "ωB97M-V": -0.84}, {"member": "HfCp(NMe₂)₃ [(cyclopentadienyl)tris(dimethylamido)hafnium]", "note": "O–H* + HfCp(NMe₂)₃ → O–Hf(C₅H₅)(NMe₂)₂* + HNMe₂. Its top is a constrained structure, and no saddle.", "r²SCAN+rVV10": 0.04, "rev-vdW-DF2": 0.38, "optB88-vdW": -0.17, "HSE06-D3(BJ)": 0.22, "ωB97M-V": -0.17}, {"member": "HfCp₂Me₂ [bis(cyclopentadienyl)dimethylhafnium]", "note": "O–H* + HfCp₂Me₂ → O–Hf(C₅H₅)₂Me* + CH₄.", "r²SCAN+rVV10": 0.07, "rev-vdW-DF2": 0.27, "optB88-vdW": -0.15, "HSE06-D3(BJ)": 0.15, "ωB97M-V": -0.01}, {"member": "HfI₄ [hafnium tetraiodide]", "note": "O–H* + HfI₄ → O–HfI₃* + HI.", "r²SCAN+rVV10": -0.7, "rev-vdW-DF2": -0.45, "optB88-vdW": -0.82, "HSE06-D3(BJ)": -1.08, "ωB97M-V": -0.92}, {"member": "Mo(CO)₆ [hexacarbonylmolybdenum]", "note": "Mo(CO)₆ → Mo(CO)₅* + CO.", "r²SCAN+rVV10": 0.44, "rev-vdW-DF2": 0.68, "optB88-vdW": 0.24, "ωB97M-V": 0.39}, {"member": "Mo(NtBu)₂(NMe₂)₂ [bis(tert-butylimido)bis(dimethylamido)molybdenum]", "note": "O–H* + Mo(NtBu)₂(NMe₂)₂ → O–Mo(NtBu)₂(NMe₂)* + HNMe₂.", "r²SCAN+rVV10": -0.22, "rev-vdW-DF2": 0.01, "optB88-vdW": -0.6, "HSE06-D3(BJ)": -0.13, "ωB97M-V": -0.4}, {"member": "MoCl₅ [molybdenum pentachloride]", "note": "O–H* + MoCl₅ → O–MoCl₄* + HCl.", "r²SCAN+rVV10": -0.13, "rev-vdW-DF2": 0.07, "optB88-vdW": -0.31, "HSE06-D3(BJ)": -0.16}, {"member": "MoF₆ [molybdenum hexafluoride]", "note": "MoF₆ → MoF₅* + F*. Its product has no bond to the surface, and may desorb.", "r²SCAN+rVV10": 0.16, "rev-vdW-DF2": 0.39, "optB88-vdW": 0.15, "HSE06-D3(BJ)": 0.45}, {"member": "MoOCl₄ [tetrachlorooxomolybdenum]", "note": "O–H* + MoOCl₄ → O–MoOCl₃* + HCl.", "r²SCAN+rVV10": -0.24, "rev-vdW-DF2": -0.06, "optB88-vdW": -0.37, "HSE06-D3(BJ)": -0.24}, {"member": "MoO₂Cl₂ [dichlorodioxomolybdenum]", "note": "O–H* + MoO₂Cl₂ → O–MoO₂Cl* + HCl.", "r²SCAN+rVV10": 0.02, "rev-vdW-DF2": 0.22, "optB88-vdW": -0.07, "HSE06-D3(BJ)": 0.01, "ωB97M-V": 0.05}, {"member": "Ru(EtCp)(dmpd) [(2,4-dimethylpentadienyl)(ethylcyclopentadienyl)ruthenium]", "note": "O–H* + Ru(EtCp)(dmpd) → O–Ru(EtCp)* + Hdmpd.", "r²SCAN+rVV10": 0.22, "rev-vdW-DF2": 0.32, "optB88-vdW": -0.12, "HSE06-D3(BJ)": 0.31, "ωB97M-V": 0.16}, {"member": "Ru(EtCp)₂ [bis(ethylcyclopentadienyl)ruthenium]", "note": "O–H* + Ru(EtCp)₂ → O–Ru(EtCp)* + EtCpH.", "r²SCAN+rVV10": 1.54, "rev-vdW-DF2": 1.62, "optB88-vdW": 1.09, "HSE06-D3(BJ)": 1.77, "ωB97M-V": 1.68}, {"member": "Ru(PhEt)(Et-chd) [(1-ethyl-1,4-cyclohexadiene)(ethylbenzene)ruthenium]", "note": "O–H* + Ru(PhEt)(Et-chd) → O–Ru(PhEt)(Et-chd·H)*. Its top is a constrained structure, and no saddle.", "r²SCAN+rVV10": 1.27, "rev-vdW-DF2": 1.41, "optB88-vdW": 0.88, "HSE06-D3(BJ)": 1.43}, {"member": "Ru(chd)(CO)₃ [tricarbonyl(1,3-cyclohexadiene)ruthenium]", "note": "Ru(chd)(CO)₃ → Ru(chd)(CO)₂* + CO.", "r²SCAN+rVV10": 0.83, "rev-vdW-DF2": 1.0, "HSE06-D3(BJ)": 0.96, "ωB97M-V": 0.68}, {"member": "Ru(dmbd)(CO)₃ [tricarbonyl(2,3-dimethylbutadiene)ruthenium]", "note": "[C₅H₁₃O₂Si]* + Ru(dmbd)(CO)₃ → [C₅H₁₃O₂Si]Ru(dmbd)(CO)₂* + CO, where the inhibitor's group is in square brackets.", "r²SCAN+rVV10": 1.1, "rev-vdW-DF2": 1.17, "optB88-vdW": 0.79, "HSE06-D3(BJ)": 1.2, "ωB97M-V": 1.01}, {"member": "Ru(tmm)(CO)₃ [tricarbonyl(trimethylenemethane)ruthenium]", "note": "Ru(tmm)(CO)₃ → Ru(tmm)(CO)₂* + CO.", "r²SCAN+rVV10": 1.03, "rev-vdW-DF2": 1.22, "optB88-vdW": 0.77, "HSE06-D3(BJ)": 1.14, "ωB97M-V": 0.8}, {"member": "RuCp₂ [bis(cyclopentadienyl)ruthenium]", "note": "O–H* + RuCp₂ → O–Ru(C₅H₅)* + CpH.", "r²SCAN+rVV10": 1.75, "rev-vdW-DF2": 1.92, "optB88-vdW": 1.44, "HSE06-D3(BJ)": 2.05, "ωB97M-V": 1.86}, {"member": "RuO₄ [ruthenium tetroxide]", "note": "[C₅H₁₂O₂Si]H* + RuO₄ → [C₅H₁₂O₂Si]ORuO₂(OH)*, where the inhibitor's group is in square brackets.", "r²SCAN+rVV10": 0.26, "rev-vdW-DF2": 0.37, "optB88-vdW": 0.23, "HSE06-D3(BJ)": 0.28}]}]}